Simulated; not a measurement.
{"material": "P4/nmm HfSiS(001) on F-43m ZnS(100)", "family": "metals on semiconductors and insulators", "design": {"substrate": "ZnS", "film": "HfSiS", "fit": 1}, "method": "One abrupt interface between two stoichiometric slabs in vacuum, at 0 K, with the film strained to the substrate. Indices are on the axes of each space group's standard setting. Each crystal was relaxed beforehand in r²SCAN+rVV10 in VASP. The learned potential PET-MAD ranked its faces and endings, and with D3 chose the arrangement, and but for magnetic metals and some other magnets set the film's thinning and inner displacements and each slab's far face, which DFT holds as they are. r²SCAN+rVV10 in our DFT code (PAW, 480 eV, dipole correction) relaxed up to 6 Å on each side of the interface, and the same atoms of each slab alone, for up to three pairs of endings. The values are those of the pair with the highest work of separation less the cost of its two cuts, which is the potential's less what the bare slabs gain in DFT. Band edges are those of the unstrained bulk crystals in HSE06, plus any spin–orbit shift from r²SCAN in VASP, lined up by the atoms' potentials in each slab's middle, and followed to the interface along any field there.", "check_against_measurements": {"summary": "The barriers were compared with published measurements on 249 pairs, whatever face was measured and with a pair's two barriers related by its measured gap, and were 0.45 eV off for electrons and 0.53 for holes (root mean square), with the largest misses on wide gaps. Their differences between two substrates under one metal beat predicting none, though for electrons only narrowly without the gaps of over 5 eV, but those between two metals on one substrate didn't: they were 0.44 eV off against 0.38, though 70% of those measured at 0.2 eV or more had the right sign. The works were compared with those of 62 pairs, mostly from liquid drops on ceramics or glass and then raised by 28% (the median by which the solid metals' calculated surface energies exceed their liquids' measured surface tensions), and were 0.76 J/m² too high on average, most of all on nitrides, SiC and diamond, and their differences were worse than predicting none (1.04 against 0.54 J/m²). The dipole is unchecked. Where two metals' barriers were calculated to differ by 0.65 eV or more, the measured difference was typically a third of that, so a ranking of metals is the calculation's, and may not hold in real contacts. The 25 electron barriers that were calculated at 0.6 eV or less, with 1.5 eV or more for holes, were 0.5 eV too low on average. About a fifth of the library was added after this comparison: most of its magnets, ordered alloys and semimetals, every crystal of over 24 atoms, and those with Pr, Nd or a noble gas. Eleven electron barriers with those metals, seven of them Cr's, were then 0.77 eV off, or 0.43 without Cr on BN, which was 2.2 eV too low. Three more were stopped unfinished.", "properties": {"electron barrier": {"bar": "missed, with an error in a change of substrate of 0.63 eV, against a bar of 0.40 and 1.31 for predicting no change", "least_change_taken_as_resolved": "0.65 eV"}, "hole barrier": {"bar": "missed, with an error in a change of substrate of 0.80 eV, against a bar of 0.40 and 1.71 for predicting no change", "least_change_taken_as_resolved": "0.8 eV"}}, "failed": {"a barrier's change between two metals on one substrate": "an error of 0.44 eV, against a bar of 0.40 and 0.38 for predicting no change", "work of separation": "an error in a change of 1.04 J/m², against a bar of 0.45 and 0.54 for predicting no change"}}, "known_limit": "Against measurements of liquid metals on crystals with a gap, this method's works of separation did worse than predicting no change. They are those of ideal, clean faces, and can be many times the measured ones, above all on diamond, SiC and nitrides. Our DFT code often warns that a k-mesh, which is shifted off Γ, lacks the crystal's symmetry. For 107 bulk crystals with that warning, the HSE06 gaps were within 0.1 eV of VASP's. Its effect on the slabs is untested.", "warnings": ["Nothing tests how far the two crystals would react in time, or whether this interface could be grown. Other faces, endings or oxygen contents can give very different values."], "caution": "Some of these results are doubtful; see the notes after them.", "substrate": {"formula": "ZnS", "space_group": "F-43m", "lattice_lengths_A": [5.37, 5.37, 5.37], "face": "(100)", "cells_in_the_ending": 2, "outer_planes_before_relaxing": "Zn, S₂ at 1.3 Å, Zn₂ at 2.7 Å", "on_the_relaxed_bare_face": "each element's outermost atom lies at a depth of 0.0 Å for Zn and 0.2 Å for S", "hse06_gap_eV": 3.4, "r2scan_rvv10_gap_without_spin_orbit_coupling_eV": 2.7, "spin_orbit_coupling_included": true, "bare_ionisation_energy_eV": 6.28, "bare_electron_affinity_eV": 2.88}, "film": {"formula": "HfSiS", "space_group": "P4/nmm", "lattice_lengths_A": [3.515, 3.515, 7.999], "face": "(001)", "cells_in_the_ending": 1, "outer_planes_before_relaxing": "S, Hf at 0.9 Å", "on_the_relaxed_bare_face": "each element's outermost atom lies at a depth of 0.0 Å for S, 1.0 Å for Hf and 3.2 Å for Si", "note": "The lattice lengths are the unstrained crystal's, and the bare levels the strained film's.", "bare_work_function_eV": 4.7}, "fit": "5 cells of HfSiS(001) on 4 of ZnS(100), with [2-10] along [01-1], in 57.7 Å² and 116 atoms; the film is strained by −3.4% and −3.4% in the plane and +3.9% along its normal", "values": {"electron_barrier_eV": 2.57, "hole_barrier_eV": 0.83, "work_of_separation_J_per_m2": 0.33, "shortest_distance_across_A": 2.73, "interface_dipole_eV": -0.76}, "standard_errors": {}, "definitions": {"electron_barrier_eV": "The substrate's conduction edge less the Fermi level.", "hole_barrier_eV": "The Fermi level less the substrate's valence edge.", "work_of_separation_J_per_m2": "The energy to part the interface into two relaxed slabs, with the film still strained.", "shortest_distance_across_A": "The shortest distance between an atom of the substrate and one of the film.", "interface_dipole_eV": "How far joining raises the film's levels against the substrate's, from where a common vacuum level puts them."}, "search": ["the learned potential PET-MAD, with D3's dispersion, relaxed 32 placings of 2 pairs of endings, and has a work of separation of 0.38 J/m² for this one", "ZnS(100) is made neutral by a partly filled outer plane, and ends, before relaxing and in 2 cells of its face, in Zn, S₂ at 1.3 Å, Zn₂ at 2.7 Å", "HfSiS ends, before relaxing and in one cell of its face, in S, Hf at 0.9 Å"], "other_endings": ["in the same DFT with ZnS ending in S, Zn₂ at 1.3 Å, S₂ at 2.7 Å, which ranks 0.46 J/m² behind: electron barrier 0.22 eV, hole barrier 3.19 eV, dipole −0.20 eV and work of separation 0.17 J/m², with a bare ionisation energy of 8.08 eV for ZnS and S–S nearest across (its joined cell's furthest atom, of Zn, moved 0.48 Å; less sure, for charge in r²SCAN's own bands)"], "bonding": "shortest distance across 2.73 Å (S–Zn, the film's atom first); contacts within 1.17 times their covalent radii and 0.7 Å of both atoms' shortest: none", "structure": {"cell_A": [[0.0, 7.595, 0.0], [-7.595, 0.0, 0.0], [0.0, 0.0, 48.0]], "symbols": "Zn S S Zn Zn S S Zn Zn S S Zn Zn S S Zn Zn S S Zn Zn S S Zn Zn S S Zn Zn S S Zn Zn S S Zn Zn S S Zn Zn S S Zn Zn S S Zn Zn S S Zn Zn S S Zn S Hf Si Si Hf S S Hf Si Si Hf S S Hf Si Si Hf S S Hf Si Si Hf S S Hf Si Si Hf S S Hf Si Si Hf S S Hf Si Si Hf S S Hf Si Si Hf S S Hf Si Si Hf S S Hf Si Si Hf S", "substrate_atoms": 56, "positions_from_the_learned_potential_A": [[-5.7, 1.9, 6.97], [-0.21, 1.9, 7.17], [-7.39, 5.7, 7.16], [-0.0, 0.0, 8.56], [-0.0, 3.8, 8.56], [-5.7, 3.78, 9.91], [-1.9, 3.82, 9.91], [-5.7, 1.9, 11.27], [-1.9, 1.9, 11.25], [-0.0, 1.9, 12.59], [0.0, 5.7, 12.59], [-3.8, 3.8, 13.93], [0.0, 3.8, 13.93], [-5.7, 3.8, 15.27], [-1.9, 3.8, 15.27], [-5.7, 1.9, 16.62], [-1.9, 1.9, 16.62], [0.0, 1.9, 17.96], [0.0, 5.7, 17.96], [-3.78, 3.79, 19.32], [-0.02, 3.8, 19.31], [-5.71, 3.78, 20.61], [-1.89, 3.78, 20.67], [-1.89, 5.69, 22.02], [-1.91, 1.89, 22.07], [-7.58, 1.62, 23.39], [-7.55, 5.78, 23.33], [-7.36, 3.71, 23.91], [-1.9, 5.7, 6.97], [-4.01, 5.7, 7.17], [-3.59, 1.9, 7.16], [-3.8, 3.8, 8.56], [-3.8, 0.0, 8.56], [-1.9, 7.58, 9.91], [-5.7, 0.02, 9.91], [-1.9, 5.7, 11.27], [-5.7, 5.7, 11.25], [-3.8, 5.7, 12.59], [-3.8, 1.9, 12.59], [0.0, 0.0, 13.93], [-3.8, 0.0, 13.93], [-1.9, 0.0, 15.27], [-5.7, 0.0, 15.27], [-1.9, 5.7, 16.62], [-5.7, 5.7, 16.62], [-3.8, 5.7, 17.96], [-3.8, 1.9, 17.96], [-0.01, 0.0, 19.32], [-3.78, 0.0, 19.31], [-1.91, 0.01, 20.67], [-5.68, 0.01, 20.61], [-5.71, 1.89, 21.99], [-5.69, 5.69, 21.94], [-3.82, 5.6, 23.32], [-3.84, 2.17, 23.39], [-4.04, 0.08, 23.91], [-2.71, 7.17, 41.03], [-1.95, 1.86, 40.0], [-3.47, 1.1, 37.86], [-1.19, 0.34, 37.86], [-2.71, 7.17, 35.72], [-1.95, 1.86, 34.75], [-2.71, 7.18, 32.7], [-1.95, 1.86, 31.73], [-3.47, 1.1, 29.58], [-1.19, 0.35, 29.59], [-2.7, 7.17, 27.47], [-1.95, 1.86, 26.43], [-7.27, 1.1, 41.03], [-6.51, 3.38, 40.0], [-0.43, 2.62, 37.86], [-5.75, 1.86, 37.86], [-7.27, 1.1, 35.72], [-6.51, 3.38, 34.75], [-7.26, 1.1, 32.7], [-6.51, 3.38, 31.73], [-0.43, 2.62, 29.58], [-5.75, 1.86, 29.57], [-7.28, 1.1, 27.42], [-6.52, 3.41, 26.38], [-1.19, 4.14, 41.03], [-0.43, 6.42, 40.0], [-1.95, 5.65, 37.86], [-7.27, 4.9, 37.86], [-1.19, 4.14, 35.72], [-0.43, 6.42, 34.75], [-1.19, 4.14, 32.7], [-0.43, 6.42, 31.73], [-1.95, 5.66, 29.6], [-7.26, 4.9, 29.59], [-1.2, 4.15, 27.47], [-0.44, 6.42, 26.47], [-5.75, 5.66, 41.03], [-4.99, 0.34, 40.0], [-6.51, 7.17, 37.86], [-4.23, 6.42, 37.86], [-5.75, 5.66, 35.72], [-4.99, 0.34, 34.75], [-5.75, 5.66, 32.7], [-4.99, 0.34, 31.73], [-6.51, 7.18, 29.58], [-4.23, 6.42, 29.59], [-5.74, 5.66, 27.46], [-4.97, 0.32, 26.37], [-4.23, 2.62, 41.03], [-3.47, 4.9, 40.0], [-4.99, 4.14, 37.86], [-2.71, 3.38, 37.86], [-4.23, 2.62, 35.72], [-3.47, 4.9, 34.75], [-4.23, 2.62, 32.7], [-3.47, 4.9, 31.73], [-4.99, 4.14, 29.58], [-2.71, 3.38, 29.59], [-4.21, 2.63, 27.43], [-3.46, 4.9, 26.47]], "relaxed_positions_A": [[-5.7, 1.9, 6.97], [-0.21, 1.9, 7.17], [-7.39, 5.7, 7.16], [-0.0, 0.0, 8.56], [-0.0, 3.8, 8.56], [-5.7, 3.78, 9.91], [-1.9, 3.82, 9.91], [-5.7, 1.9, 11.27], [-1.9, 1.9, 11.25], [0.0, 1.9, 12.59], [0.0, 5.7, 12.59], [-3.8, 3.8, 13.93], [0.0, 3.8, 13.93], [-5.7, 3.8, 15.27], [-1.9, 3.8, 15.27], [-5.7, 1.9, 16.62], [-1.9, 1.9, 16.62], [0.0, 1.9, 17.96], [0.0, 5.7, 17.96], [-3.78, 3.79, 19.3], [-0.02, 3.8, 19.29], [-5.71, 3.78, 20.61], [-1.89, 3.79, 20.66], [-1.89, 5.7, 22.0], [-1.91, 1.9, 22.05], [-7.58, 1.62, 23.39], [-7.55, 5.8, 23.33], [-7.38, 3.72, 23.84], [-1.9, 5.7, 6.97], [-4.01, 5.7, 7.17], [-3.59, 1.9, 7.16], [-3.8, 3.8, 8.56], [-3.8, 0.0, 8.56], [-1.9, 7.58, 9.91], [-5.7, 0.02, 9.91], [-1.9, 5.7, 11.27], [-5.7, 5.7, 11.25], [-3.8, 5.7, 12.59], [-3.8, 1.9, 12.59], [0.0, 0.0, 13.93], [-3.8, 0.0, 13.93], [-1.9, 0.0, 15.27], [-5.7, 0.0, 15.27], [-1.9, 5.7, 16.62], [-5.7, 5.7, 16.62], [-3.8, 5.7, 17.96], [-3.8, 1.9, 17.96], [-0.02, 0.0, 19.31], [-3.78, 0.0, 19.29], [-1.91, 0.01, 20.66], [-5.69, 0.01, 20.61], [-5.71, 1.89, 21.97], [-5.69, 5.69, 21.92], [-3.82, 5.58, 23.32], [-3.84, 2.17, 23.39], [-4.02, 0.07, 23.83], [-2.71, 7.18, 41.11], [-1.95, 1.87, 40.08], [-3.47, 1.1, 37.94], [-1.19, 0.35, 37.95], [-2.71, 7.18, 35.8], [-1.95, 1.87, 34.83], [-2.71, 7.18, 32.78], [-1.95, 1.87, 31.81], [-3.47, 1.11, 29.65], [-1.19, 0.35, 29.65], [-2.7, 7.18, 27.51], [-1.95, 1.87, 26.46], [-7.27, 1.1, 41.11], [-6.51, 3.38, 40.08], [-0.43, 2.62, 37.94], [-5.75, 1.87, 37.95], [-7.26, 1.1, 35.8], [-6.5, 3.38, 34.83], [-7.26, 1.11, 32.78], [-6.5, 3.39, 31.81], [-0.42, 2.63, 29.65], [-5.74, 1.87, 29.63], [-7.27, 1.1, 27.48], [-6.51, 3.42, 26.41], [-1.19, 4.14, 41.11], [-0.43, 6.42, 40.08], [-1.95, 5.66, 37.94], [-7.27, 4.9, 37.95], [-1.19, 4.14, 35.8], [-0.43, 6.42, 34.83], [-1.19, 4.14, 32.78], [-0.43, 6.42, 31.81], [-1.95, 5.66, 29.66], [-7.26, 4.91, 29.65], [-1.2, 4.15, 27.51], [-0.44, 6.43, 26.5], [-5.75, 5.66, 41.11], [-4.99, 0.35, 40.08], [-6.51, 7.18, 37.94], [-4.23, 6.42, 37.95], [-5.74, 5.66, 35.8], [-4.98, 0.35, 34.83], [-5.74, 5.66, 32.78], [-4.99, 0.35, 31.81], [-6.5, 7.19, 29.64], [-4.23, 6.42, 29.65], [-5.74, 5.67, 27.5], [-4.97, 0.32, 26.4], [-4.23, 2.62, 41.11], [-3.47, 4.9, 40.08], [-4.99, 4.14, 37.94], [-2.71, 3.39, 37.95], [-4.23, 2.62, 35.8], [-3.47, 4.9, 34.83], [-4.23, 2.63, 32.78], [-3.47, 4.9, 31.81], [-4.99, 4.14, 29.64], [-2.71, 3.38, 29.65], [-4.22, 2.63, 27.48], [-3.46, 4.89, 26.5]], "largest_force_eV_per_A": 0.011}, "notes_on_the_results": {"warnings": ["ZnS's bare levels, and so the dipole, are those of its partly filled plane, and may be far from a real surface's. So may the line-up, where the crystals hardly bond.", "HfSiS has few states at its Fermi level, which its faces, strain or doping can therefore move, and it's calculated without spin–orbit coupling."]}, "run_times": ["structure search with the learned potential PET-MAD and D3 (116 atoms): 259 s on 16 vCPUs (AMD EPYC).", "r²SCAN+rVV10 potentials and edges of a bulk crystal in our DFT code (2 atoms): 4 s on 16 vCPUs (AMD EPYC).", "HSE06 band edges of a bulk crystal in our DFT code (2 atoms): 9 s on 16 vCPUs (Intel Xeon).", "r²SCAN+rVV10 relaxation of a slab in our DFT code, 5 runs (56 to 116 atoms): 33 to 253 s each on 16 vCPUs (AMD EPYC).", "r²SCAN+rVV10 single point of a slab in our DFT code, 2 runs (116 atoms): 551 to 989 s each on 60 vCPUs (Intel Xeon).", "r²SCAN+rVV10 single point of a slab in our DFT code, 3 runs (56 to 60 atoms): 92 to 236 s each on 16 vCPUs (AMD EPYC, Intel Xeon)."]}